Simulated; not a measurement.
{"material": "P6₃/mmc CuAlO₂(10-10) on Fm-3m PbSe(111)", "family": "junctions of semiconductors and insulators", "design": {"substrate": "PbSe", "film": "CuAlO2 P6_3/mmc", "fit": 1}, "method": "One abrupt interface between two stoichiometric slabs in vacuum, at 0 K, with the film strained to the substrate. Indices are on the axes of each space group's standard setting. Each crystal was relaxed beforehand in r²SCAN+rVV10 in VASP. The learned potential PET-MAD ranked its faces and endings, and with D3 chose the arrangement, and but for magnetic metals and some other magnets set the film's thinning and inner displacements and each slab's far face, which DFT holds as they are. r²SCAN+rVV10 in our DFT code (PAW, 480 eV, dipole correction) relaxed up to 6 Å on each side of the interface, and the same atoms of each slab alone, for up to three pairs of endings. The values are those of the pair with the highest work of separation less the cost of its two cuts, which is the potential's less what the bare slabs gain in DFT. Band edges are those of the unstrained bulk crystals in HSE06, plus any spin–orbit shift, lined up by the atoms' potentials in each slab's middle, and followed to the interface along any field there. The spin–orbit shifts of PbSe are HSE06's own, on that build. They're how far the whole zone's edges move, against the mean potential, when the coupling is turned on. The spin–orbit shifts of CuAlO₂ are from r²SCAN in VASP.", "check_against_measurements": {"summary": "The valence offsets were compared with published measurements on 103 pairs, whatever face was measured, and the conduction offsets on 40, many of them derived from measured gaps. They were 0.91 and 0.93 eV off (root mean square). Half of the valence offsets were within 0.38 eV, but 19 missed by over 1 eV, and the worst by 3.9 eV. Sorted afterwards, those with a face that is said to be made neutral by a partly filled plane, or with a warning of a field, did no better than predicting no change, and those with a gap of over 6 eV were about 1.2 eV off. The work and the dipole are unchecked. About a fifth of the library was added after this comparison: most of its magnets, ordered alloys and semimetals, every crystal of over 24 atoms, and those with Pr, Nd or a noble gas.", "properties": {"valence offset": {"bar": "missed, with a mean error in a change of 0.92 eV, against a bar of 0.35 and 1.76 for predicting no change", "least_change_taken_as_resolved": "0.95 eV"}, "conduction offset": {"bar": "missed, with a mean error in a change of 0.70 eV, against a bar of 0.35 and 1.42 for predicting no change", "least_change_taken_as_resolved": "0.95 eV"}}}, "known_limit": "Our DFT code often warns that a k-mesh, which is shifted off Γ, lacks the crystal's symmetry. For 107 bulk crystals with that warning, the HSE06 gaps were within 0.1 eV of VASP's. Its effect on the slabs is untested.", "warnings": ["Nothing tests how far the two crystals would react in time, or whether this interface could be grown. Other faces, endings or oxygen contents can give very different values."], "caution": "Some of these results are doubtful; see the notes after them.", "substrate": {"formula": "PbSe", "space_group": "Fm-3m", "lattice_lengths_A": [6.145, 6.145, 6.145], "face": "(111)", "cells_in_the_ending": 2, "outer_planes_before_relaxing": "Pb, Se₂ at 1.8 Å", "on_the_relaxed_bare_face": "each element's outermost atom lies at a depth of 0.0 Å for Pb and 1.3 Å for Se", "hse06_gap_eV": 0.15, "r2scan_rvv10_gap_without_spin_orbit_coupling_eV": 0.57, "spin_orbit_coupling_included": true, "bare_ionisation_energy_eV": 4.08, "bare_electron_affinity_eV": 3.93}, "film": {"formula": "CuAlO2", "space_group": "P6_3/mmc", "lattice_lengths_A": [2.834, 2.834, 11.297], "face": "(10-10)", "cells_in_the_ending": 1, "outer_planes_before_relaxing": "CuO₂, Al₂ at 0.8 Å, CuO₂ at 1.6 Å, CuO₂ at 2.5 Å", "on_the_relaxed_bare_face": "each element's outermost atom lies at a depth of 0.0 Å for Cu, 0.0 Å for O and 0.8 Å for Al", "note": "The lattice lengths are the unstrained crystal's, and the bare levels the strained film's.", "hse06_gap_eV": 3.5, "r2scan_rvv10_gap_without_spin_orbit_coupling_eV": 2.26, "spin_orbit_coupling_included": true, "bare_ionisation_energy_eV": 6.09, "bare_electron_affinity_eV": 2.58}, "fit": "3 cells of CuAlO₂(10-10) on 6 of PbSe(111), with [1-210] along [10-1], in 98.1 Å² and 276 atoms; the film is strained by +4.5% and −2.3% in the plane and −0.5% along its normal", "values": {"valence_offset_eV": -1.91, "conduction_offset_eV": 1.44, "work_of_separation_J_per_m2": 0.31, "shortest_distance_across_A": 2.85, "interface_dipole_eV": 0.1, "alignment": "straddling (type I), with the lower conduction edge in PbSe and the higher valence edge in PbSe"}, "standard_errors": {}, "definitions": {"valence_offset_eV": "The film's valence edge less the substrate's.", "conduction_offset_eV": "The film's conduction edge less the substrate's.", "work_of_separation_J_per_m2": "The energy to part the interface into two relaxed slabs, with the film still strained.", "shortest_distance_across_A": "The shortest distance between an atom of the substrate and one of the film.", "interface_dipole_eV": "How far joining raises the film's levels against the substrate's, from where a common vacuum level puts them."}, "search": ["the learned potential PET-MAD, with D3's dispersion, relaxed 32 placings, and has a work of separation of 0.33 J/m² for this one", "PbSe(111) is made neutral by a partly filled outer plane, and ends, before relaxing and in 2 cells of its face, in Pb, Se₂ at 1.8 Å", "CuAlO₂ ends, before relaxing and in one cell of its face, in CuO₂, Al₂ at 0.8 Å, CuO₂ at 1.6 Å, CuO₂ at 2.5 Å"], "other_endings": [], "bonding": "shortest distance across 2.85 Å (Cu–Pb, the film's atom first); contacts within 1.17 times their covalent radii and 0.7 Å of both atoms' shortest: Cu–Pb 2.0 per nm² at 2.85–2.93 Å", "structure": {"cell_A": [[-8.69, 0.0, 0.0], [-2.173, -11.289, 0.0], [0.0, 0.0, 60.48]], "symbols": "Pb Se Se Pb Pb Se Se Pb Pb Se Se Pb Pb Se Se Pb Pb Se Se Pb Pb Se Se Pb Pb Se Se Pb Pb Se Se Pb Pb Se Se Pb Pb Se Se Pb Pb Se Se Pb Pb Se Se Pb Pb Se Se Pb Pb Se Se Pb Pb Se Se Pb Pb Se Se Pb Pb Se Se Pb Pb Se Se Pb Pb Se Se Pb Pb Se Se Pb Pb Se Se Pb Cu O O Al Al Cu O O Cu O O Al Al Cu O O Cu O O Al Al Cu O O Cu O O Al Al Cu O O Cu O O Al Al Cu O O Cu O O Al Al Cu O O Cu O O Al Al Cu O O Cu O O Al Al Cu O O Cu O O Al Al Cu O O Cu O O Al Al Cu O O Cu O O Al Al Cu O O Cu O O Al Al Cu O O Cu O O Al Al Cu O O Cu O O Al Al Cu O O Cu O O Al Al Cu O O Cu O O Al Al Cu O O Cu O O Al Al Cu O O Cu O O Al Al Cu O O Cu O O Al Al Cu O O Cu O O Al Al Cu O O Cu O O Al Al Cu O O Cu O O Al Al Cu O O Cu O O Al Al Cu O O Cu O O Al Al Cu O O", "substrate_atoms": 84, "positions_from_the_learned_potential_A": [[-6.62, -8.84, 7.63], [-8.63, -9.99, 9.13], [-6.61, -6.32, 9.01], [-4.36, -7.54, 10.95], [-8.75, -7.55, 10.81], [-6.46, -8.75, 12.7], [-2.22, -8.81, 12.63], [-8.69, -10.03, 14.44], [-6.52, -6.27, 14.44], [-4.35, -7.53, 16.22], [-8.69, -7.53, 16.22], [-6.52, -8.78, 17.99], [-2.17, -8.78, 17.99], [-8.69, -10.03, 19.77], [-6.52, -6.27, 19.77], [-4.35, -7.53, 21.54], [-8.69, -7.53, 21.54], [-6.52, -8.78, 23.31], [-2.17, -8.78, 23.31], [-8.69, -10.03, 25.09], [-6.52, -6.27, 25.09], [-4.32, -7.5, 26.84], [-8.71, -7.54, 26.77], [-6.47, -8.72, 28.7], [-2.18, -8.79, 28.61], [-8.68, -9.98, 30.44], [-6.58, -6.32, 30.42], [-8.67, -7.52, 31.77], [-2.28, -1.32, 7.63], [-4.28, -2.46, 9.13], [-4.43, -10.09, 9.01], [-0.01, -0.01, 10.95], [-4.4, -0.03, 10.81], [-2.12, -1.22, 12.7], [-6.57, -1.28, 12.63], [-4.35, -2.51, 14.44], [-4.35, -10.03, 14.44], [-0.0, -0.0, 16.22], [-4.35, -0.0, 16.22], [-2.17, -1.25, 17.99], [-6.52, -1.25, 17.99], [-4.35, -2.51, 19.77], [-4.35, -10.03, 19.77], [-0.0, -0.0, 21.54], [-4.35, -0.0, 21.54], [-2.17, -1.25, 23.31], [-6.52, -1.25, 23.31], [-4.35, -2.51, 25.09], [-4.35, -10.03, 25.09], [-10.79, -11.27, 26.88], [-4.4, -0.04, 26.81], [-2.1, -1.25, 28.71], [-6.51, -1.29, 28.59], [-4.22, -2.53, 30.52], [-4.31, -10.04, 30.26], [-6.35, -11.21, 31.74], [-8.79, -5.08, 7.63], [-2.11, -6.23, 9.13], [-8.78, -2.56, 9.01], [-6.53, -3.78, 10.95], [-2.23, -3.79, 10.81], [-8.64, -4.98, 12.7], [-4.4, -5.05, 12.63], [-2.17, -6.27, 14.44], [-8.69, -2.51, 14.44], [-6.52, -3.76, 16.22], [-2.17, -3.76, 16.22], [-8.69, -5.02, 17.99], [-4.35, -5.02, 17.99], [-2.17, -6.27, 19.77], [-8.69, -2.51, 19.77], [-6.52, -3.76, 21.54], [-2.17, -3.76, 21.54], [-8.69, -5.02, 23.31], [-4.35, -5.02, 23.31], [-2.17, -6.27, 25.09], [-8.69, -2.51, 25.09], [-6.51, -3.71, 26.85], [-2.23, -3.81, 26.8], [-8.65, -4.99, 28.73], [-4.35, -5.04, 28.64], [-2.2, -6.18, 30.44], [-8.73, -2.55, 30.39], [-2.03, -3.71, 31.88], [-6.58, -4.95, 52.85], [-6.46, -6.81, 52.82], [-6.7, -3.1, 52.82], [-7.9, -7.56, 52.02], [-8.16, -2.35, 52.02], [-3.32, -10.6, 51.19], [-3.5, -8.73, 51.3], [-0.97, -1.18, 51.3], [-8.03, -4.95, 50.33], [-7.88, -6.81, 50.33], [-8.18, -3.1, 50.33], [-6.41, -7.8, 49.58], [-6.75, -2.1, 49.58], [-10.56, -10.59, 48.78], [-2.05, -8.75, 48.77], [-8.21, -1.15, 48.77], [-6.58, -4.95, 47.95], [-6.42, -6.82, 47.95], [-6.75, -3.08, 47.95], [-7.85, -7.77, 47.13], [-8.21, -2.13, 47.13], [-3.32, -10.59, 46.32], [-3.49, -8.73, 46.32], [-0.98, -1.17, 46.32], [-8.03, -4.95, 45.51], [-7.86, -6.81, 45.51], [-8.2, -3.09, 45.51], [-6.4, -7.77, 44.69], [-6.76, -2.13, 44.69], [-10.56, -10.59, 43.87], [-2.04, -8.73, 43.88], [-8.22, -1.17, 43.88], [-6.58, -4.95, 43.07], [-6.41, -6.81, 43.06], [-6.75, -3.09, 43.06], [-7.85, -7.77, 42.25], [-8.21, -2.13, 42.25], [-3.32, -10.59, 41.43], [-3.49, -8.73, 41.44], [-0.98, -1.17, 41.44], [-8.03, -4.95, 40.63], [-7.86, -6.81, 40.62], [-8.2, -3.09, 40.62], [-6.4, -7.77, 39.81], [-6.76, -2.13, 39.81], [-10.56, -10.59, 39.0], [-2.04, -8.72, 38.99], [-8.23, -1.17, 38.99], [-6.58, -4.95, 38.16], [-6.4, -6.8, 38.16], [-6.77, -3.1, 38.16], [-7.83, -7.75, 37.37], [-8.23, -2.15, 37.36], [-3.32, -10.6, 36.61], [-3.47, -8.74, 36.59], [-1.0, -1.16, 36.59], [-8.03, -4.95, 35.75], [-7.84, -6.83, 35.63], [-8.22, -3.08, 35.63], [-6.33, -7.97, 34.93], [-6.83, -1.93, 34.92], [-10.56, -10.6, 34.06], [-1.98, -8.73, 34.09], [-8.27, -1.17, 34.1], [-9.48, -4.95, 52.85], [-9.36, -6.81, 52.82], [-0.91, -3.1, 52.82], [-2.11, -7.56, 52.02], [-2.37, -2.35, 52.02], [-6.22, -10.6, 51.19], [-6.4, -8.73, 51.3], [-3.87, -1.18, 51.3], [-2.24, -4.95, 50.33], [-2.08, -6.81, 50.33], [-2.39, -3.1, 50.33], [-9.31, -7.8, 49.58], [-0.96, -2.1, 49.58], [-4.77, -10.59, 48.78], [-4.95, -8.75, 48.77], [-2.42, -1.15, 48.77], [-9.48, -4.95, 47.95], [-9.31, -6.82, 47.95], [-0.95, -3.08, 47.95], [-2.05, -7.77, 47.13], [-2.42, -2.13, 47.13], [-6.22, -10.59, 46.32], [-6.39, -8.73, 46.32], [-3.88, -1.17, 46.32], [-2.24, -4.95, 45.51], [-2.07, -6.81, 45.51], [-2.4, -3.09, 45.51], [-9.3, -7.77, 44.69], [-0.97, -2.13, 44.69], [-4.77, -10.59, 43.87], [-4.94, -8.73, 43.88], [-2.43, -1.17, 43.88], [-9.48, -4.95, 43.07], [-9.31, -6.81, 43.06], [-0.96, -3.09, 43.06], [-2.05, -7.77, 42.25], [-2.42, -2.13, 42.25], [-6.22, -10.59, 41.43], [-6.39, -8.73, 41.44], [-3.88, -1.17, 41.44], [-2.24, -4.95, 40.63], [-2.07, -6.81, 40.62], [-2.4, -3.09, 40.62], [-9.3, -7.77, 39.81], [-0.97, -2.13, 39.81], [-4.77, -10.59, 39.0], [-4.93, -8.72, 38.99], [-2.43, -1.17, 38.99], [-9.48, -4.95, 38.16], [-9.3, -6.8, 38.16], [-0.97, -3.1, 38.16], [-2.04, -7.75, 37.37], [-2.43, -2.15, 37.37], [-6.22, -10.6, 36.62], [-6.37, -8.74, 36.6], [-3.9, -1.16, 36.6], [-2.24, -4.95, 35.72], [-2.05, -6.83, 35.63], [-2.43, -3.08, 35.63], [-9.26, -7.96, 34.95], [-1.01, -1.92, 34.92], [-4.74, -10.6, 34.09], [-4.89, -8.75, 34.11], [-2.49, -1.19, 34.08], [-3.68, -4.95, 52.85], [-3.56, -6.81, 52.82], [-3.81, -3.1, 52.82], [-5.0, -7.56, 52.02], [-5.26, -2.35, 52.02], [-9.12, -10.6, 51.19], [-9.3, -8.73, 51.3], [-6.77, -1.18, 51.3], [-5.13, -4.95, 50.33], [-4.98, -6.81, 50.33], [-5.29, -3.1, 50.33], [-3.52, -7.8, 49.58], [-3.85, -2.1, 49.58], [-7.67, -10.59, 48.78], [-7.85, -8.75, 48.77], [-5.31, -1.15, 48.77], [-3.68, -4.95, 47.95], [-3.52, -6.82, 47.95], [-3.85, -3.08, 47.95], [-4.95, -7.77, 47.13], [-5.31, -2.13, 47.13], [-9.12, -10.59, 46.32], [-9.28, -8.73, 46.32], [-6.78, -1.17, 46.32], [-5.13, -4.95, 45.51], [-4.96, -6.81, 45.51], [-5.3, -3.09, 45.51], [-3.5, -7.77, 44.69], [-3.87, -2.13, 44.69], [-7.67, -10.59, 43.87], [-7.84, -8.73, 43.88], [-5.33, -1.17, 43.88], [-3.68, -4.95, 43.07], [-3.52, -6.81, 43.06], [-3.85, -3.09, 43.06], [-4.95, -7.77, 42.25], [-5.31, -2.13, 42.25], [-9.12, -10.59, 41.43], [-9.28, -8.73, 41.44], [-6.78, -1.17, 41.44], [-5.13, -4.95, 40.63], [-4.96, -6.81, 40.62], [-5.3, -3.09, 40.62], [-3.5, -7.77, 39.81], [-3.87, -2.13, 39.81], [-7.67, -10.59, 39.0], [-7.83, -8.72, 38.99], [-5.33, -1.17, 38.99], [-3.68, -4.95, 38.16], [-3.5, -6.8, 38.16], [-3.87, -3.1, 38.16], [-4.93, -7.75, 37.36], [-5.33, -2.16, 37.36], [-9.12, -10.6, 36.61], [-9.27, -8.74, 36.6], [-6.79, -1.17, 36.59], [-5.13, -4.96, 35.74], [-4.94, -6.83, 35.63], [-5.32, -3.09, 35.64], [-3.44, -7.99, 34.91], [-3.92, -1.95, 34.94], [-7.71, -10.61, 34.18], [-7.78, -8.74, 34.12], [-5.38, -1.18, 34.12]], "relaxed_positions_A": [[-6.62, -8.84, 7.63], [-8.63, -9.99, 9.13], [-6.61, -6.32, 9.01], [-4.36, -7.54, 10.95], [-8.75, -7.55, 10.81], [-6.46, -8.75, 12.7], [-2.22, -8.81, 12.63], [-8.69, -10.03, 14.44], [-6.52, -6.27, 14.44], [-4.35, -7.53, 16.22], [-8.69, -7.53, 16.22], [-6.52, -8.78, 17.99], [-2.17, -8.78, 17.99], [-8.69, -10.03, 19.77], [-6.52, -6.27, 19.77], [-4.35, -7.53, 21.54], [-8.69, -7.53, 21.54], [-6.52, -8.78, 23.31], [-2.17, -8.78, 23.31], [-8.69, -10.03, 25.09], [-6.52, -6.27, 25.09], [-4.33, -7.49, 26.87], [-8.71, -7.53, 26.81], [-6.44, -8.69, 28.72], [-2.15, -8.76, 28.56], [-8.73, -9.92, 30.52], [-6.55, -6.27, 30.44], [-8.68, -7.39, 31.77], [-2.28, -1.32, 7.63], [-4.28, -2.46, 9.13], [-4.43, -10.09, 9.01], [-0.01, -0.01, 10.95], [-4.4, -0.03, 10.81], [-2.12, -1.22, 12.7], [-6.57, -1.28, 12.63], [-4.35, -2.51, 14.44], [-4.35, -10.03, 14.44], [0.0, 0.0, 16.22], [-4.35, 0.0, 16.22], [-2.17, -1.25, 17.99], [-6.52, -1.25, 17.99], [-4.35, -2.51, 19.77], [-4.35, -10.03, 19.77], [0.0, 0.0, 21.54], [-4.35, 0.0, 21.54], [-2.17, -1.25, 23.31], [-6.52, -1.25, 23.31], [-4.35, -2.51, 25.09], [-4.35, -10.03, 25.09], [-10.82, -11.27, 26.91], [-4.38, -0.02, 26.87], [-2.08, -1.22, 28.73], [-6.5, -1.23, 28.55], [-4.27, -2.52, 30.56], [-4.28, -10.01, 30.31], [-6.37, -11.17, 31.68], [-8.79, -5.08, 7.63], [-2.11, -6.23, 9.13], [-8.78, -2.56, 9.01], [-6.53, -3.78, 10.95], [-2.23, -3.79, 10.81], [-8.64, -4.98, 12.7], [-4.4, -5.05, 12.63], [-2.17, -6.27, 14.44], [-8.69, -2.51, 14.44], [-6.52, -3.76, 16.22], [-2.17, -3.76, 16.22], [-8.69, -5.02, 17.99], [-4.35, -5.02, 17.99], [-2.17, -6.27, 19.77], [-8.69, -2.51, 19.77], [-6.52, -3.76, 21.54], [-2.17, -3.76, 21.54], [-8.69, -5.02, 23.31], [-4.35, -5.02, 23.31], [-2.17, -6.27, 25.09], [-8.69, -2.51, 25.09], [-6.52, -3.7, 26.9], [-2.22, -3.78, 26.83], [-8.63, -4.96, 28.72], [-4.33, -4.99, 28.56], [-2.24, -6.18, 30.45], [-8.69, -2.53, 30.43], [-2.03, -3.7, 31.84], [-6.58, -4.98, 52.81], [-6.46, -6.83, 52.79], [-6.7, -3.12, 52.79], [-7.9, -7.58, 51.98], [-8.16, -2.37, 51.98], [-3.32, -10.62, 51.16], [-3.5, -8.75, 51.27], [-0.97, -1.2, 51.27], [-8.03, -4.98, 50.3], [-7.87, -6.83, 50.3], [-8.18, -3.12, 50.3], [-6.41, -7.82, 49.55], [-6.75, -2.13, 49.55], [-10.56, -10.62, 48.74], [-2.05, -8.77, 48.74], [-8.21, -1.18, 48.74], [-6.58, -4.97, 47.92], [-6.42, -6.84, 47.91], [-6.75, -3.11, 47.91], [-7.85, -7.8, 47.1], [-8.21, -2.15, 47.1], [-3.32, -10.62, 46.28], [-3.49, -8.76, 46.29], [-0.98, -1.19, 46.29], [-8.03, -4.97, 45.48], [-7.86, -6.84, 45.47], [-8.2, -3.11, 45.47], [-6.4, -7.8, 44.66], [-6.76, -2.15, 44.66], [-10.56, -10.62, 43.84], [-2.04, -8.76, 43.84], [-8.22, -1.19, 43.84], [-6.58, -4.97, 43.03], [-6.41, -6.84, 43.03], [-6.75, -3.11, 43.03], [-7.85, -7.8, 42.22], [-8.21, -2.15, 42.22], [-3.32, -10.62, 41.4], [-3.49, -8.76, 41.4], [-0.98, -1.19, 41.4], [-8.03, -4.97, 40.59], [-7.86, -6.84, 40.59], [-8.2, -3.11, 40.59], [-6.4, -7.8, 39.77], [-6.76, -2.15, 39.77], [-10.56, -10.62, 38.95], [-2.04, -8.75, 38.96], [-8.23, -1.2, 38.96], [-6.58, -4.98, 38.14], [-6.4, -6.82, 38.14], [-6.77, -3.13, 38.14], [-7.83, -7.77, 37.33], [-8.23, -2.18, 37.33], [-3.32, -10.62, 36.57], [-3.47, -8.77, 36.57], [-1.0, -1.19, 36.57], [-8.03, -4.98, 35.72], [-7.84, -6.85, 35.62], [-8.22, -3.12, 35.62], [-6.33, -8.01, 34.92], [-6.83, -1.96, 34.9], [-10.56, -10.63, 34.04], [-1.98, -8.78, 34.1], [-8.28, -1.2, 34.1], [-9.48, -4.98, 52.81], [-9.36, -6.83, 52.79], [-0.91, -3.12, 52.79], [-2.11, -7.58, 51.98], [-2.37, -2.37, 51.98], [-6.22, -10.62, 51.16], [-6.4, -8.75, 51.27], [-3.87, -1.2, 51.27], [-2.24, -4.98, 50.3], [-2.08, -6.83, 50.3], [-2.39, -3.12, 50.3], [-9.31, -7.82, 49.55], [-0.96, -2.13, 49.55], [-4.77, -10.62, 48.74], [-4.95, -8.77, 48.74], [-2.42, -1.18, 48.74], [-9.48, -4.97, 47.92], [-9.31, -6.84, 47.91], [-0.95, -3.11, 47.91], [-2.05, -7.8, 47.1], [-2.42, -2.15, 47.1], [-6.22, -10.62, 46.28], [-6.39, -8.76, 46.29], [-3.88, -1.19, 46.29], [-2.24, -4.97, 45.48], [-2.07, -6.84, 45.47], [-2.4, -3.11, 45.47], [-9.3, -7.8, 44.66], [-0.97, -2.15, 44.66], [-4.77, -10.62, 43.84], [-4.94, -8.76, 43.84], [-2.43, -1.19, 43.84], [-9.48, -4.97, 43.03], [-9.31, -6.84, 43.03], [-0.96, -3.11, 43.03], [-2.05, -7.8, 42.22], [-2.42, -2.15, 42.22], [-6.22, -10.62, 41.4], [-6.39, -8.76, 41.4], [-3.88, -1.19, 41.4], [-2.24, -4.97, 40.59], [-2.07, -6.84, 40.59], [-2.4, -3.11, 40.59], [-9.3, -7.8, 39.77], [-0.97, -2.15, 39.77], [-4.77, -10.62, 38.96], [-4.93, -8.75, 38.96], [-2.43, -1.2, 38.96], [-9.48, -4.97, 38.14], [-9.29, -6.82, 38.14], [-0.97, -3.13, 38.14], [-2.04, -7.77, 37.33], [-2.43, -2.18, 37.33], [-6.22, -10.63, 36.59], [-6.37, -8.77, 36.59], [-3.9, -1.19, 36.58], [-2.24, -4.98, 35.71], [-2.05, -6.85, 35.61], [-2.43, -3.11, 35.63], [-9.25, -8.0, 34.91], [-1.02, -1.96, 34.89], [-4.75, -10.63, 34.06], [-4.89, -8.77, 34.11], [-2.49, -1.21, 34.09], [-3.68, -4.98, 52.81], [-3.56, -6.83, 52.79], [-3.81, -3.12, 52.79], [-5.0, -7.58, 51.98], [-5.26, -2.37, 51.98], [-9.12, -10.62, 51.16], [-9.3, -8.75, 51.27], [-6.77, -1.2, 51.27], [-5.13, -4.98, 50.3], [-4.98, -6.83, 50.3], [-5.29, -3.12, 50.3], [-3.52, -7.82, 49.55], [-3.85, -2.13, 49.55], [-7.67, -10.62, 48.74], [-7.85, -8.77, 48.74], [-5.31, -1.18, 48.74], [-3.68, -4.97, 47.92], [-3.52, -6.84, 47.91], [-3.85, -3.11, 47.91], [-4.95, -7.8, 47.1], [-5.31, -2.15, 47.1], [-9.11, -10.62, 46.28], [-9.28, -8.76, 46.29], [-6.78, -1.19, 46.29], [-5.13, -4.97, 45.48], [-4.96, -6.84, 45.47], [-5.3, -3.11, 45.47], [-3.5, -7.8, 44.66], [-3.87, -2.15, 44.66], [-7.67, -10.62, 43.84], [-7.84, -8.76, 43.84], [-5.33, -1.19, 43.84], [-3.68, -4.97, 43.03], [-3.52, -6.84, 43.03], [-3.85, -3.11, 43.03], [-4.95, -7.8, 42.22], [-5.31, -2.15, 42.22], [-9.11, -10.62, 41.4], [-9.28, -8.76, 41.4], [-6.78, -1.19, 41.4], [-5.13, -4.97, 40.59], [-4.96, -6.84, 40.59], [-5.3, -3.11, 40.59], [-3.5, -7.8, 39.77], [-3.87, -2.15, 39.77], [-7.67, -10.62, 38.96], [-7.83, -8.75, 38.96], [-5.33, -1.2, 38.96], [-3.68, -4.98, 38.14], [-3.5, -6.82, 38.14], [-3.87, -3.13, 38.14], [-4.93, -7.77, 37.33], [-5.33, -2.19, 37.33], [-9.12, -10.63, 36.57], [-9.27, -8.76, 36.58], [-6.8, -1.2, 36.57], [-5.13, -4.99, 35.73], [-4.94, -6.85, 35.62], [-5.32, -3.13, 35.64], [-3.44, -8.02, 34.89], [-3.92, -1.98, 34.92], [-7.7, -10.65, 34.15], [-7.77, -8.79, 34.14], [-5.38, -1.22, 34.12]], "largest_force_eV_per_A": 0.058}, "notes_on_the_results": {"warnings": ["PbSe's bare levels, and so the dipole, are those of its partly filled plane, and may be far from a real surface's. So may the line-up, where the crystals hardly bond.", "Spin–orbit coupling may close or invert PbSe's gap, so its edges may be out by a few tenths of an eV.", "The comparison with measurements had no search of the whole zone, and took every spin–orbit shift from r²SCAN, so it doesn't test how the edges of PbSe are found here."]}, "run_times": ["structure search with the learned potential PET-MAD and D3 (276 atoms): 624 s on 16 vCPUs (AMD EPYC).", "r²SCAN+rVV10 potentials and edges of a bulk crystal in our DFT code, 2 runs (2 to 8 atoms): 4 to 6 s each on 16 vCPUs (AMD EPYC, Intel Xeon).", "HSE06 band edges of a bulk crystal in our DFT code, 2 runs (2 to 8 atoms): 6 to 10 s each on 16 vCPUs (AMD EPYC, Intel Xeon).", "r²SCAN+rVV10 relaxation of a slab in our DFT code, 3 runs (84 to 276 atoms): 145 to 1,319 s each on 16 vCPUs (Intel Xeon).", "r²SCAN+rVV10 single point of a slab in our DFT code (276 atoms): 696 s on 60 vCPUs (Intel Xeon).", "r²SCAN+rVV10 single point of a slab in our DFT code, 2 runs (84 to 192 atoms): 79 to 172 s each on 16 vCPUs (AMD EPYC, Intel Xeon).", "HSE06 band edges of PbSe, at listed points and over the zone, in our DFT code (2 atoms): 9 s on 16 vCPUs (Intel Xeon).", "HSE06 band edges of PbSe over the zone, without and with spin–orbit coupling, each started from r²SCAN, in our DFT code (2 atoms): 41 s on 16 vCPUs (Intel Xeon).", "HSE06 band edges of CuAlO₂, at listed points and over the zone, in our DFT code (8 atoms): 14 s on 16 vCPUs (Intel Xeon)."]}